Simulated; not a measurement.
{"property": "local vibrational modes of a defect", "host": "orthorhombic Si₂N₂O", "formula": "Si2N2O", "defect": "C on a site of N", "symbol": "C_N", "charge": "0", "space_group_of_the_host": "Cmc2_1", "series": ["Local modes of an atom on a site of N in orthorhombic Si₂N₂O", "Local modes of C_N in orthorhombic Si₂N₂O, by charge", "Local modes of C_N(0) across hosts"], "method": "Every value is calculated by DFT, and not measured, in the plane-wave PAW program VASP 6.6.1, and is in the meta-GGA r²SCAN unless it's under another method's name. The cell has 80 sites, on the lattice of r²SCAN in our DFT code, with one mean-value k-point, a cutoff of 500 eV and the PAW files C_GW_new, N_GW_new, O_GW_new and Si. Each run began with a rough one in PBEsol. The form and spin that it starts from were the lowest at this charge in HSE06, in a search of many sites, shapes and spins in our DFT code, on an earlier build, in which this charge is stable for some Fermi levels. That leaves out states whose carrier spreads into the host's bands. Such a search misses a lower form in about 4% of cases. r²SCAN relaxed that start, and moved the light atom (C#1) by ±0.02 Å along three axes. The other force constants began as the perfect supercell's in r²SCAN, with guessed springs for new bonds. Those that a local mode needs were then calculated, by further moves along it, until at least 95% of it lay along calculated moves. That analysis is by our own code. To compare methods, the screened hybrid HSE06 and the GGAs PBEsol and RPBE were each set to relax the defect in that cell, and to move one light atom there along its stiffest axis. All keep that one lattice. Each method's own would change its values. There is no dispersion term, spin–orbit coupling, temperature or zero-point expansion of the lattice.", "lab_check": "For modes of heavier atoms, r²SCAN passed a check against 45 measured lines in semiconductors, with none in an oxide. It found no mode for one. Its harmonic values of the rest were 2.0% off on average and 9% at worst, and its changes between defects in one host were 8% off, with the right sign in 269 of the 270 that were over 3%. HSE06 was about 2% off, and PBEsol and RPBE 3 to 4% too low. Over both H and heavier atoms, 45 isotope shifts were 4.6% off. Most of the measured lines were read in abstracts, reviews and tables, and no mode in a gap of the host's bands was among them.", "known_error": "In 95 defects in oxides, nitrides and other crystals with wide gaps, a cell of about twice this size changed local modes by 0.5% on average and 2.6% at most, but for one that relaxed otherwise. A 2×2×2 k-mesh changed those of about 120 defects by 0.2% on average and 3% at most. Harder PAW files at 950 eV changed 115 defects' modes by 0.5% on average and 7% at most. Moving every atom changed three defects' by at most 0.2%. A mode near a band's edge can count as local in one cell and not in another, and one can be missed if it's weakly localised, above all in a gap, or if it lies mostly on a displaced neighbour. Under 1,000 cm⁻¹ HSE06's values, which come from its forces, are now and then rough. ", "definitions": "A local mode here lies outside the perfect crystal's phonon bands (over 1% above their top, or in a gap and 2.5% clear of them), and has at least 30% of its kinetic energy on the light atoms and their neighbours. The defect's other atoms may have modes of their own, which are given apart, and only where they were calculated and lie over 2% above the bands. The point group is that of the atoms within about 3 Å of the defect, to 0.05 Å. Modes that it makes degenerate are given as one, at their mean, since the cell's shape and its k-points can split them, and can lower the point group too. Wavenumbers are harmonic unless they're called anharmonic, and are for each element's commonest isotope. Whether a mode shows in infrared absorption or Raman scattering isn't calculated. A light atom's force constants and own wavenumbers are with every other atom held, along its three principal axes, and aren't lines of a spectrum. Its quartiles are those of the wavenumbers among which its kinetic energy along that axis is shared once all atoms move. Inside the host's bands these are rough, since they rest mostly on the perfect crystal's force constants, and are no sharp lines. A small v is a vacancy.", "structure_in_r²SCAN": {"shape": "One C lies on a 3-fold site of N, with 3 Si at 1.80 to 1.81 Å.", "point_group": "C1", "atoms_Å": {"C#1": "0.000 0.000 0.000", "Si#2": "-0.351 -0.159 1.758", "Si#3": "1.003 -1.285 -0.775", "Si#4": "-0.379 1.584 -0.788"}, "largest_force_left_eV/Å": 0.005}, "electrons_in_r²SCAN": {"net_spin_μB": 1, "moments_in_the_atoms'_spheres_μB": {"C#1": 0.44}, "least_gap_within_one_spin_at_the_k_point_eV": 2.25, "energies_of_other_net_spins_above_it_unrelaxed_eV": {"3 μB": 6.24}}, "top_of_the_host's_phonon_bands_in_r²SCAN": "1209 cm⁻¹, from the force constants of a perfect cell of 160 sites. Those lack the long-range field of the longest longitudinal optical waves, which may lie higher, or in a gap. Without that field a gap among the optical bands can also close, and a mode in it then isn't listed.", "local_modes": "In r²SCAN none was found about C#1, whose motion is shared among the host's own modes, or only weakly localised.", "light_atoms_in_r²SCAN": [{"atom": "C#1", "neighbours_Å": {"Si#2": 1.8, "Si#3": 1.805, "Si#4": 1.809}, "principal_axes": [{"axis": "-0.47 0.85 0.21", "force_constant_eV/Å²": 37.8, "own_wavenumber_cm⁻¹": 926, "quartiles_cm⁻¹": [950, 1000, 1020]}, {"axis": "0.14 0.31 -0.94", "force_constant_eV/Å²": 36.2, "own_wavenumber_cm⁻¹": 905, "quartiles_cm⁻¹": [920, 990, 1000]}, {"axis": "0.87 0.42 0.27", "force_constant_eV/Å²": 8.43, "own_wavenumber_cm⁻¹": 437, "quartiles_cm⁻¹": [350, 440, 470]}]}], "own_wavenumber_of_C#1_along_its_stiffest_axis": {"by_method_cm⁻¹": {"r²SCAN": 926, "HSE06": 930, "PBEsol": 911, "RPBE": 906}, "methods'_range_as_%_of_their_mean": 2.6}, "bonds_by_method_Å": {"mean from C#1 to Si#2, Si#3 and Si#4": {"r²SCAN": 1.805, "HSE06": 1.806, "PBEsol": 1.805, "RPBE": 1.81}}, "host_crystal": {"primitive_cell_Å": ["0.0000 0.0000 4.8559", "4.4423 2.7505 0.0000", "-4.4423 2.7505 0.0000"], "supercell_matrices": {"80 sites": [[0, 2, 0], [1, -1, -2], [-2, 1, 0]]}}, "run_times": ["r²SCAN relaxation, force constants and local modes, in VASP, in the small cell (80 atoms): 1,162 s on 16 vCPUs (AMD EPYC).", "HSE06 relaxation and displacements, in VASP, in the small cell (80 atoms): 1,336 s on 32 vCPUs (AMD EPYC).", "PBEsol relaxation and displacements, in VASP, in the small cell (80 atoms): 562 s on 16 vCPUs (AMD EPYC).", "RPBE relaxation and displacements, in VASP, in the small cell (80 atoms): 560 s on 16 vCPUs (AMD EPYC).", "r²SCAN single point at another spin, in VASP, in the small cell (80 atoms): 165 s on 16 vCPUs (AMD EPYC)."]}